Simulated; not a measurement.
{"property": "nucleation of a metal on a surface: a small cluster, flat against heaped", "metal": "Ag", "atoms": 3, "substrate": "bare InP(110)", "series": ["Ag clusters on bare InP(110), by the number of atoms", "Clusters of 3 atoms on bare InP(110), by the metal", "Clusters of 3 Ag atoms, by the substrate"], "slab": "The slab was cut from the bulk crystal, with 5 atomic layers and a bare, relaxed back. The lowest 2 are held. Its cell has 60 atoms.", "method": "Plane-wave PAW DFT, with a dipole correction, a 2×2 k-mesh shifted off Γ and 0.03 eV of Gaussian smearing, from which the energies are extrapolated to none. r²SCAN+rVV10 (cutoff 450 eV) chose the structures. PBEsol (420 eV) and rev-vdW-DF2 (420 eV) relaxed those again wherever they give a value, with no wider search. All are on r²SCAN+rVV10's lattice. In the DFT code each final energy had a search for lower electronic states with collinear spins, which doesn't try every magnetic order. There is no spin–orbit, zero-point or thermal term, and no vibrations were calculated. The free atom is in each method's lowest state, which needn't be the real atom's.", "search": "The learned potentials PET-MAD-S v1.6.0 and PET-OMat-S v1.0.0 (with D3) and a third one relaxed 370 random, grown and altered starts, and any that split or came within 4.3 Å of its periodic image was dropped. r²SCAN+rVV10 at 450 eV on a 1×1 k-mesh shifted off Γ began to relax 11 of their low structures, and went on with 5, of which 3 had the full settings. A potential also chose some of the relaxations' steps, but every structure here ends on DFT's own forces (at most 0.06 eV/Å, or 0.08 in the other relaxed methods).", "definitions": "A cluster is heaped if an atom sits on top of others, or stands over 1.2 Å above one and clearly further from the slab, so an upright one counts. Any other is called flat, and can be tilted, puckered or even three-dimensional. Either may be a saddle. One under which a bond of the slab has parted counts apart, as reacted. Reactions, alloying and defects weren't searched for. But for their difference, the energies are of the lower of flat and heaped, and a positive binding is a gain.", "known_errors": "This method missed our own marks against measurements. In r²SCAN+rVV10, dimers' binding on metals had a median error of 47% (0.09 eV; always guessing the measured median gives 34%), too strong in 6 of 14, with the right sign in 10 of 11 changes over 0.1 eV. Lone atoms' binding, nearly all on metals, had a median error of 26% (0.53 eV; always guessing the measured median gives 15%), too strong in 21 of 26, with the right sign in 48 of 62 changes over 0.1 eV. Whether the flat cluster of six is the lower gave the observed wetting in 50 of 59 pairs, and wrongly said 'wets' in 9 and 'does not wet' in 0, while guessing that metals alone are wetted gets 50. No nitride, silica or passivated face was among these. A search of twice the effort from another seed, on 25 random pairs of this sort, ended over 0.1 eV lower for 8 of 129 structures and as much higher for 1 (by at most 1.2 eV, or 11% of that one's binding against free atoms). It found 6 forms that the first hadn't, and missed 3. With a denser mesh (and a metal one layer thicker) or a wider sheet, the binding per atom of 12 clusters of four against free atoms moved by at most 0.09 eV (2%). Heaped less flat moved by at most 0.11 eV (10% of its mean size), but for one case whose new search missed the lowest heap, by 2.0 eV.", "energies_eV": {"heaped less flat, for the whole cluster (positive if flat is lower)": {"r²SCAN+rVV10": 1.41, "PBEsol": 1.49, "rev-vdW-DF2": 1.17}, "binding per atom, against lone adatoms": {"r²SCAN+rVV10": 0.42, "PBEsol": 0.43, "rev-vdW-DF2": 0.4}, "binding of the last atom, against a lone adatom": {"r²SCAN+rVV10": 0.23, "PBEsol": 0.29, "rev-vdW-DF2": 0.23}, "energy per atom over the bulk metal": {"r²SCAN+rVV10": 0.8, "PBEsol": 0.71, "rev-vdW-DF2": 0.67}, "binding per atom, against free atoms": {"r²SCAN+rVV10": 2.37, "PBEsol": 2.38, "rev-vdW-DF2": 2.1}}, "agreement_on_the_sign": {"heaped less flat, for the whole cluster (positive if flat is lower)": "all 3 methods agree", "binding per atom, against lone adatoms": "all 3 methods agree"}, "structures_in_r²SCAN+rVV10": {"surface_cell_ang": [[12.49, 0.0], [0.0, 11.77]], "flat": {"shape": "a line", "raised_atoms": 0, "distances_between_neighbours_ang": [2.74, 2.77], "each_atom's_nearest_in_the_slab_ang": ["P 2.52, In 2.80", "P 2.57, In 2.83", "P 2.48, In 2.72"], "heights_over_the_clean_slab's_highest_atom_but_H_ang": [0.72, 0.82, 0.98], "largest_move_of_a_slab_atom_but_H_ang": 0.66, "bader_charge_e": 0.14, "atoms'_Hirshfeld_moments_muB": [0.2, 0.1, 0.0], "moment_of_the_cell_muB": 1.0, "highest_filled_and_lowest_empty_level_on_the_mesh_from_the_vacuum_eV": [-4.91, -4.57], "binding_within_the_cluster_lifted_off_and_frozen_eV": 2.6, "binding_of_that_frozen_cluster_to_the_slab_eV": 4.53, "distance_to_its_periodic_image_ang": 7.1, "atoms_from_its_middle_ang": ["Ag -2.69 -0.24 -0.12", "Ag 0.01 0.38 -0.02", "Ag 2.69 -0.14 0.14"], "nearest_slab_atoms_ang": ["P 3.95 -2.02 -0.88", "P -4.28 -2.03 -0.91", "P -0.23 -2.01 -0.94", "In 1.93 2.25 -0.93", "In -2.20 2.34 -1.10", "P -2.25 0.76 -3.18", "In -0.15 -0.68 -3.22"]}, "heaped": {"shape": "planar", "raised_atoms": 1, "distances_between_neighbours_ang": [2.65, 2.66, 2.67], "each_atom's_nearest_in_the_slab_ang": ["P 2.37", "In 4.86", "In 2.71"], "heights_over_the_clean_slab's_highest_atom_but_H_ang": [1.48, 3.82, 2.09], "largest_move_of_a_slab_atom_but_H_ang": 0.38, "bader_charge_e": 0.05, "atoms'_Hirshfeld_moments_muB": [0.1, 0.3, 0.2], "moment_of_the_cell_muB": 1.0, "highest_filled_and_lowest_empty_level_on_the_mesh_from_the_vacuum_eV": [-4.33, -3.82], "binding_within_the_cluster_lifted_off_and_frozen_eV": 2.84, "binding_of_that_frozen_cluster_to_the_slab_eV": 2.86, "distance_to_its_periodic_image_ang": 10.2, "atoms_from_its_middle_ang": ["Ag -0.61 -1.01 -0.98", "Ag -0.66 0.22 1.36", "Ag 1.27 0.79 -0.37"], "nearest_slab_atoms_ang": ["P -0.96 -2.63 -2.67", "In 1.14 1.99 -2.80"]}}, "lone_adatom": {"binding_against_the_free_atom_eV": {"r²SCAN+rVV10": 1.96, "PBEsol": 1.95, "rev-vdW-DF2": 1.7}, "in_r²SCAN+rVV10": {"each_atom's_nearest_in_the_slab_ang": ["P 2.66, P 2.70, In 2.82"], "heights_over_the_clean_slab's_highest_atom_but_H_ang": [0.6], "largest_move_of_a_slab_atom_but_H_ang": 0.48, "bader_charge_e": 0.13, "atoms'_Hirshfeld_moments_muB": [0.3], "moment_of_the_cell_muB": 1.0, "highest_filled_and_lowest_empty_level_on_the_mesh_from_the_vacuum_eV": [-4.81, -4.2]}}, "free_atom's_unpaired_electrons": {"r²SCAN+rVV10": 1.0, "PBEsol": 1.0, "rev-vdW-DF2": 1.0, "HSE06+D3(BJ)": 1.0}, "bulk_metal_cohesive_energy_eV": {"r²SCAN+rVV10": 3.17, "PBEsol": 3.09, "rev-vdW-DF2": 2.77}, "clean_slab_in_r²SCAN+rVV10": {"band_edges_from_the_vacuum_on_a_2x2_mesh_through_Gamma_eV": [-5.41, -4.07]}, "other_runs": "Those of the lone adatom, the clean slab and the other references are in this pair's record of two atoms, and each smaller cluster's in its own.", "run_times": ["relaxations with a learned potential, and not DFT, 3 runs (63 atoms): 1 to 19 s each on one shared H100.", "search for a cluster's structures on the learned potential PET-MAD-S v1.6.0 (63 atoms): 262 s on 8 vCPUs (Intel Xeon).", "search for a cluster's structures on the learned potential PET-OMat-S v1.0.0 (63 atoms): 154 s on 8 vCPUs (Intel Xeon).", "r²SCAN+rVV10 points of a first look at a cluster, in the DFT code, 4 runs (63 atoms): 133 to 164 s each on 8 vCPUs (AMD EPYC 9755).", "r²SCAN+rVV10 points of a first look at a cluster (first steps chosen on PET-MAD-S v1.6.0, corrected to them), in the DFT code, 3 runs (63 atoms): 197 to 301 s each on 8 vCPUs (AMD EPYC 9755, Intel Xeon).", "r²SCAN+rVV10 points of a first look at a cluster (first steps chosen on PET-OMat-S v1.0.0, corrected to them), in the DFT code, 4 runs (63 atoms): 161 to 291 s each on 8 vCPUs (AMD EPYC 9755).", "r²SCAN+rVV10 points that relax a cluster, in the DFT code, 2 runs (63 atoms): 59 to 84 s each on 8 vCPUs (AMD EPYC 9755, Intel Xeon).", "r²SCAN+rVV10 points that relax a cluster (first steps chosen on PET-MAD-S v1.6.0, corrected to them), in the DFT code (63 atoms): 122 s on 8 vCPUs (Intel Xeon).", "r²SCAN+rVV10 points that relax a cluster (first steps chosen on PET-OMat-S v1.0.0, corrected to them), in the DFT code, 2 runs (63 atoms): 516 to 688 s each on 8 vCPUs (AMD EPYC 9755, Intel Xeon).", "r²SCAN+rVV10 points that relax a cluster, with the search for lower states (first steps chosen on PET-MAD-S v1.6.0, corrected to them), in the DFT code (63 atoms): 1,213 s on 16 vCPUs (Intel Xeon).", "r²SCAN+rVV10 points that relax a cluster, with the search for lower states, in the DFT code, 2 runs (63 atoms): 394 to 559 s each on 16 vCPUs (Intel Xeon).", "PBEsol points that relax a cluster, with the search for lower states (first steps chosen on PET-MAD-S v1.6.0, corrected to them), in the DFT code (63 atoms): 388 s on 16 vCPUs (Intel Xeon 6975P-C).", "rev-vdW-DF2 points that relax a cluster, with the search for lower states (first steps chosen on PET-MAD-S v1.6.0, corrected to them), in the DFT code (63 atoms): 1,069 s on 16 vCPUs (Intel Xeon).", "r²SCAN+rVV10 single points of a cluster lifted off its slab, with the search for lower states, in the DFT code, 2 runs (3 atoms): 71 to 113 s each on 8 vCPUs (AMD EPYC 9755).", "PBEsol points that relax a cluster, with the search for lower states, in the DFT code (63 atoms): 214 s on 16 vCPUs (Intel Xeon 6975P-C).", "rev-vdW-DF2 points that relax a cluster, with the search for lower states, in the DFT code (63 atoms): 365 s on 16 vCPUs (Intel Xeon)."]}